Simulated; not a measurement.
{"material": "Fd-3m TiW(110) [bcc (110)] on P2₁2₁2₁ Ag₂SiO₃(011)", "family": "metals on semiconductors and insulators", "design": {"substrate": "Ag2SiO3", "film": "TiW", "fit": 1}, "method": "One abrupt interface between two stoichiometric slabs in vacuum, at 0 K, with the film strained to the substrate. Indices are on the axes of each space group's standard setting. Each crystal was relaxed beforehand in r²SCAN+rVV10 in VASP. The learned potential PET-MAD ranked its faces and endings, and with D3 chose the arrangement, and but for magnetic metals and some other magnets set the film's thinning and inner displacements and each slab's far face, which DFT holds as they are. r²SCAN+rVV10 in our DFT code (PAW, 480 eV, dipole correction) relaxed up to 6 Å on each side of the interface, and the same atoms of each slab alone, for up to three pairs of endings. The values are those of the pair with the highest work of separation less the cost of its two cuts, which is the potential's less what the bare slabs gain in DFT. Band edges are those of the unstrained bulk crystals in HSE06, plus any spin–orbit shift from r²SCAN in VASP, lined up by the atoms' potentials in each slab's middle, and followed to the interface along any field there.", "check_against_measurements": {"summary": "The barriers were compared with published measurements on 249 pairs, whatever face was measured and with a pair's two barriers related by its measured gap, and were 0.45 eV off for electrons and 0.53 for holes (root mean square), with the largest misses on wide gaps. Their differences between two substrates under one metal beat predicting none, though for electrons only narrowly without the gaps of over 5 eV, but those between two metals on one substrate didn't: they were 0.44 eV off against 0.38, though 70% of those measured at 0.2 eV or more had the right sign. The works were compared with those of 62 pairs, mostly from liquid drops on ceramics or glass and then raised by 28% (the median by which the solid metals' calculated surface energies exceed their liquids' measured surface tensions), and were 0.76 J/m² too high on average, most of all on nitrides, SiC and diamond, and their differences were worse than predicting none (1.04 against 0.54 J/m²). The dipole is unchecked. Where two metals' barriers were calculated to differ by 0.65 eV or more, the measured difference was typically a third of that, so a ranking of metals is the calculation's, and may not hold in real contacts. The 25 electron barriers that were calculated at 0.6 eV or less, with 1.5 eV or more for holes, were 0.5 eV too low on average. About a fifth of the library was added after this comparison: most of its magnets, ordered alloys and semimetals, every crystal of over 24 atoms, and those with Pr, Nd or a noble gas. Eleven electron barriers with those metals, seven of them Cr's, were then 0.77 eV off, or 0.43 without Cr on BN, which was 2.2 eV too low. Three more were stopped unfinished.", "properties": {"electron barrier": {"bar": "missed, with an error in a change of substrate of 0.63 eV, against a bar of 0.40 and 1.31 for predicting no change", "least_change_taken_as_resolved": "0.65 eV"}, "hole barrier": {"bar": "missed, with an error in a change of substrate of 0.80 eV, against a bar of 0.40 and 1.71 for predicting no change", "least_change_taken_as_resolved": "0.8 eV"}}, "failed": {"a barrier's change between two metals on one substrate": "an error of 0.44 eV, against a bar of 0.40 and 0.38 for predicting no change", "work of separation": "an error in a change of 1.04 J/m², against a bar of 0.45 and 0.54 for predicting no change"}}, "known_limit": "Against measurements of liquid metals on crystals with a gap, this method's works of separation did worse than predicting no change. They are those of ideal, clean faces, and can be many times the measured ones, above all on diamond, SiC and nitrides.", "warnings": ["TiW is a small ordered cell, which stands for a crystal whose mixed atoms are usually disordered.", "Nothing tests how far the two crystals would react in time, or whether this interface could be grown. Other faces, endings or oxygen contents can give very different values."], "caution": "Some of these results are doubtful; see the notes after them.", "substrate": {"formula": "Ag2SiO3", "space_group": "P2_12_12_1", "lattice_lengths_A": [4.551, 6.998, 9.953], "face": "(011)", "cells_in_the_ending": 1, "outer_planes_before_relaxing": "Ag, Ag at 0.4 Å, O₂ at 1.0 Å, AgO at 1.3 Å (the cut goes through a plane of Ag₂, and leaves it partly filled, with Ag)", "on_the_relaxed_bare_face": "each element's outermost atom lies at a depth of 0.0 Å for Ag, 0.3 Å for O and 1.1 Å for Si", "hse06_gap_eV": 2.02, "r2scan_rvv10_gap_without_spin_orbit_coupling_eV": 0.99, "spin_orbit_coupling_included": true, "bare_ionisation_energy_eV": 6.21, "bare_electron_affinity_eV": 4.19}, "film": {"formula": "TiW", "space_group": "Fd-3m", "lattice_lengths_A": [6.341, 6.341, 6.341], "face": "(110)", "cells_in_the_ending": 1, "outer_planes_before_relaxing": "Ti₂W₂, Ti₂W₂ at 2.2 Å", "on_the_relaxed_bare_face": "each element's outermost atom lies at a depth of 0.0 Å for Ti and 0.2 Å for W", "note": "The lattice lengths are the unstrained crystal's, and the bare levels the strained film's.", "bare_work_function_eV": 4.66}, "fit": "2 cells of TiW(110) on 1 of Ag₂SiO₃(011), with [1-10] along [100], in 55.4 Å² and 144 atoms; the film is strained by +1.5% and −4.1% in the plane and +1.8% along its normal", "values": {"electron_barrier_eV": 0.0, "hole_barrier_eV": 2.02, "work_of_separation_J_per_m2": 3.26, "shortest_distance_across_A": 2.04, "interface_dipole_eV": 0.47}, "standard_errors": {"electron_barrier_eV": 0.2, "hole_barrier_eV": 0.2, "interface_dipole_eV": 0.2}, "definitions": {"electron_barrier_eV": "The substrate's conduction edge less the Fermi level.", "hole_barrier_eV": "The Fermi level less the substrate's valence edge.", "work_of_separation_J_per_m2": "The energy to part the interface into two relaxed slabs, with the film still strained.", "shortest_distance_across_A": "The shortest distance between an atom of the substrate and one of the film.", "interface_dipole_eV": "How far joining raises the film's levels against the substrate's, from where a common vacuum level puts them.", "standard_errors": "Rough allowances for tied endings, a field in a slab, charge in r²SCAN's bands or a semimetal's gap on the k-mesh. They aren't statistical, and leave out the method's own error."}, "search": ["the learned potential PET-MAD, with D3's dispersion, relaxed 30 placings of 3 pairs of endings, and has a work of separation of 3.38 J/m² for this one", "Ag₂SiO₃ ends, before relaxing and in one cell of its face, in Ag, Ag at 0.4 Å, O₂ at 1.0 Å, AgO at 1.3 Å (the cut goes through a plane of Ag₂, and leaves it partly filled, with Ag)", "TiW ends, before relaxing and in one cell of its face, in Ti₂W₂, Ti₂W₂ at 2.2 Å", "TiW's indices are on its ordered cell's axes, and its (110) is the (110) face of its parent bcc"], "other_endings": ["in the same DFT with Ag₂SiO₃ ending in Ag, Ag at 0.4 Å, O₂ at 1.4 Å, AgO at 1.7 Å (the cut goes through a plane of Ag₂, and leaves it partly filled, with Ag), which ranks 0.41 J/m² behind: electron barrier 0.12 eV, hole barrier 1.89 eV, dipole +1.07 eV and work of separation 2.88 J/m², with a bare ionisation energy of 5.48 eV for Ag₂SiO₃ and Ti–O nearest across (its joined cell's furthest atom, of O, moved 2.45 Å; less sure, for charge in r²SCAN's own bands and a rearranged joined cell)", "in the same DFT with Ag₂SiO₃ ending in Ag, Ag at 0.4 Å, O₂ at 1.4 Å, AgO at 1.7 Å (the cut goes through a plane of Ag₂, and leaves it partly filled, with Ag), which ranks 0.62 J/m² behind: electron barrier 0.18 eV, hole barrier 1.84 eV, dipole +1.01 eV and work of separation 2.65 J/m², with a bare ionisation energy of 5.49 eV for Ag₂SiO₃ and Ti–O nearest across (its joined cell's furthest atom, of Ag, moved 2.44 Å; less sure, for charge in r²SCAN's own bands and a rearranged joined cell)"], "bonding": "shortest distance across 2.04 Å (Ti–O, the film's atom first); contacts within 1.17 times their covalent radii and 0.7 Å of both atoms' shortest: Ti–O 10.8 per nm² at 2.04–2.14 Å, W–O 5.4 per nm² at 2.24–2.37 Å, Ti–Ag 1.8 per nm² at 2.67 Å, Ti–Si 1.8 per nm² at 2.69 Å, W–Ag 14.4 per nm² at 2.71–2.96 Å", "structure": {"cell_A": [[4.551, 0.0, 0.0], [0.0, 12.166, 0.0], [0.0, 0.0, 48.0]], "symbols": "Ag Ag O O O Ag Si Ag O O Si O O Si O O Ag Si Ag O O O Ag Ag Ag Ag O O O Ag Si Ag O O Si O O Si O O Ag Si Ag O O O Ag Ag Ag Ag O O O Ag Si Ag O O Si O O Si O O Ag Si Ag O O O Ag Ag Ag Ag O O O Ag Si Ag O O Si O O Si O O Ag Si Ag O O O Ag Ag Ti Ti W W Ti Ti W W Ti Ti W W Ti Ti W W Ti Ti W W Ti Ti W W Ti Ti W W Ti Ti W W Ti Ti W W Ti Ti W W Ti Ti W W Ti Ti W W", "substrate_atoms": 96, "positions_from_the_learned_potential_A": [[0.29, 8.11, 6.71], [4.37, 3.55, 6.73], [4.25, 0.27, 6.97], [0.98, 10.03, 7.03], [0.19, 6.08, 7.07], [2.68, 1.46, 7.52], [0.28, 11.23, 7.84], [2.41, 8.59, 8.22], [1.28, 2.84, 8.35], [3.0, 4.78, 8.34], [4.19, 5.88, 8.56], [1.41, 11.86, 8.91], [3.71, 10.57, 8.9], [1.9, 4.03, 9.27], [0.74, 5.16, 9.57], [3.62, 7.14, 9.42], [4.43, 1.77, 9.74], [2.54, 11.18, 9.89], [0.46, 8.57, 10.35], [2.54, 3.5, 10.64], [3.2, 0.21, 10.76], [1.94, 10.04, 10.84], [2.4, 6.65, 11.36], [1.83, 1.54, 11.79], [4.1, 4.4, 11.8], [0.1, 11.48, 12.17], [4.14, 8.02, 12.64], [0.93, 5.72, 12.9], [0.41, 2.53, 13.06], [2.72, 9.54, 13.14], [0.23, 6.97, 13.67], [2.18, 4.15, 13.95], [1.35, 11.02, 14.01], [3.18, 0.79, 14.01], [4.32, 1.92, 14.39], [1.38, 7.71, 14.6], [3.65, 6.38, 14.72], [2.04, 0.0, 14.92], [0.9, 1.13, 15.3], [3.62, 3.07, 15.31], [4.45, 9.94, 15.37], [2.51, 7.12, 15.65], [0.45, 4.55, 16.18], [2.69, 11.56, 16.26], [3.2, 8.37, 16.42], [1.86, 6.07, 16.67], [2.37, 2.6, 17.14], [1.83, 9.69, 17.52], [4.1, 0.38, 17.52], [0.1, 7.46, 17.9], [4.14, 3.99, 18.37], [0.93, 1.69, 18.62], [0.41, 10.67, 18.78], [2.72, 5.52, 18.86], [0.23, 2.94, 19.39], [2.18, 0.12, 19.68], [1.35, 6.99, 19.73], [3.18, 8.93, 19.74], [4.32, 10.06, 20.12], [1.38, 3.68, 20.33], [3.65, 2.35, 20.44], [2.04, 8.15, 20.65], [0.9, 9.27, 21.03], [3.62, 11.21, 21.03], [4.45, 5.91, 21.09], [2.51, 3.09, 21.37], [0.45, 0.52, 21.9], [2.69, 7.54, 21.98], [3.2, 4.35, 22.14], [1.86, 2.04, 22.4], [2.37, 10.75, 22.87], [1.83, 5.66, 23.24], [4.1, 8.52, 23.25], [0.18, 3.41, 23.65], [4.26, 0.59, 24.54], [0.69, 10.27, 24.26], [4.35, 6.03, 24.0], [2.52, 1.94, 24.75], [0.26, 11.47, 25.27], [1.93, 8.73, 25.05], [1.16, 3.41, 26.01], [3.28, 4.97, 26.28], [4.12, 6.2, 25.55], [1.56, 11.87, 26.24], [3.75, 10.75, 26.34], [1.76, 4.68, 26.77], [0.99, 6.06, 26.36], [3.5, 7.63, 25.93], [3.98, 2.94, 27.51], [2.7, 11.47, 27.38], [4.32, 8.95, 27.7], [1.68, 4.67, 28.46], [3.86, 12.02, 28.54], [1.8, 10.71, 28.56], [2.02, 7.56, 27.78], [1.7, 1.59, 27.6], [2.37, 1.47, 41.29], [0.09, 3.02, 41.29], [0.1, 6.04, 41.11], [2.36, 4.53, 41.11], [0.09, 4.52, 38.97], [2.37, 6.05, 38.97], [2.37, 3.0, 39.01], [0.09, 1.5, 39.01], [2.37, 1.49, 36.72], [0.09, 3.01, 36.72], [0.09, 6.05, 36.72], [2.37, 4.53, 36.72], [0.09, 4.52, 34.43], [2.37, 6.04, 34.44], [2.36, 3.01, 34.44], [0.09, 1.48, 34.44], [2.35, 1.51, 32.18], [0.08, 3.0, 32.15], [0.1, 6.02, 32.18], [2.37, 4.52, 32.14], [0.15, 4.55, 29.89], [2.36, 6.02, 29.93], [2.4, 3.02, 29.88], [0.07, 1.49, 29.9], [2.37, 7.56, 41.29], [0.09, 9.1, 41.29], [0.1, 12.13, 41.11], [2.36, 10.61, 41.11], [0.09, 10.6, 38.97], [2.37, 12.13, 38.97], [2.37, 9.08, 39.01], [0.09, 7.58, 39.01], [2.37, 7.57, 36.72], [0.09, 9.09, 36.72], [0.09, 12.13, 36.72], [2.37, 10.61, 36.72], [0.09, 10.62, 34.43], [2.36, 12.13, 34.43], [2.37, 9.1, 34.44], [0.09, 7.57, 34.45], [2.38, 7.55, 32.21], [0.1, 9.11, 32.17], [0.09, 12.14, 32.15], [2.38, 10.63, 32.16], [0.13, 10.67, 29.85], [2.34, 0.02, 29.97], [2.44, 9.12, 29.96], [0.1, 7.57, 30.07]], "relaxed_positions_A": [[0.29, 8.11, 6.71], [4.37, 3.55, 6.73], [4.25, 0.27, 6.97], [0.98, 10.03, 7.03], [0.19, 6.08, 7.07], [2.68, 1.46, 7.52], [0.28, 11.23, 7.84], [2.41, 8.59, 8.22], [1.28, 2.84, 8.35], [3.0, 4.78, 8.34], [4.19, 5.88, 8.56], [1.41, 11.86, 8.91], [3.71, 10.57, 8.9], [1.9, 4.03, 9.27], [0.74, 5.16, 9.57], [3.62, 7.14, 9.42], [4.43, 1.77, 9.74], [2.54, 11.18, 9.89], [0.46, 8.57, 10.35], [2.54, 3.5, 10.64], [3.2, 0.21, 10.76], [1.94, 10.04, 10.84], [2.4, 6.65, 11.36], [1.83, 1.54, 11.79], [4.1, 4.4, 11.8], [0.1, 11.48, 12.17], [4.14, 8.02, 12.64], [0.93, 5.72, 12.9], [0.41, 2.53, 13.06], [2.72, 9.54, 13.14], [0.23, 6.97, 13.67], [2.18, 4.15, 13.95], [1.35, 11.02, 14.01], [3.18, 0.79, 14.01], [4.32, 1.92, 14.39], [1.38, 7.71, 14.6], [3.65, 6.38, 14.72], [2.04, 0.0, 14.92], [0.9, 1.13, 15.3], [3.62, 3.07, 15.31], [4.45, 9.94, 15.37], [2.51, 7.12, 15.65], [0.45, 4.55, 16.18], [2.69, 11.56, 16.26], [3.2, 8.37, 16.42], [1.86, 6.07, 16.67], [2.37, 2.6, 17.14], [1.83, 9.69, 17.52], [4.1, 0.38, 17.52], [0.1, 7.46, 17.9], [4.14, 3.99, 18.37], [0.93, 1.69, 18.62], [0.41, 10.67, 18.78], [2.72, 5.52, 18.86], [0.23, 2.94, 19.39], [2.18, 0.12, 19.68], [1.35, 6.99, 19.73], [3.18, 8.93, 19.74], [4.32, 10.06, 20.12], [1.38, 3.68, 20.33], [3.65, 2.35, 20.44], [2.04, 8.15, 20.65], [0.9, 9.27, 21.03], [3.62, 11.21, 21.03], [4.45, 5.91, 21.09], [2.51, 3.09, 21.37], [0.45, 0.52, 21.9], [2.69, 7.54, 21.98], [3.2, 4.35, 22.14], [1.86, 2.04, 22.4], [2.37, 10.75, 22.87], [1.83, 5.66, 23.24], [4.1, 8.52, 23.25], [0.19, 3.4, 23.65], [4.19, 0.54, 24.43], [0.64, 10.24, 24.24], [4.34, 6.06, 23.96], [2.53, 1.95, 24.76], [0.2, 11.46, 25.23], [1.91, 8.74, 25.03], [1.15, 3.4, 26.03], [3.25, 4.99, 26.22], [4.1, 6.23, 25.52], [1.48, 11.85, 26.19], [3.68, 10.79, 26.33], [1.75, 4.7, 26.75], [0.97, 6.07, 26.33], [3.49, 7.66, 25.91], [3.96, 2.98, 27.55], [2.65, 11.57, 27.37], [4.28, 8.95, 27.68], [1.7, 4.7, 28.43], [3.88, 12.02, 28.58], [1.82, 10.71, 28.54], [1.98, 7.57, 27.79], [1.66, 1.62, 27.58], [2.41, 1.49, 41.31], [0.14, 3.03, 41.31], [0.14, 6.06, 41.13], [2.41, 4.54, 41.13], [0.13, 4.54, 38.99], [2.41, 6.07, 38.99], [2.41, 3.01, 39.03], [0.13, 1.51, 39.03], [2.41, 1.5, 36.74], [0.13, 3.02, 36.74], [0.14, 6.06, 36.74], [2.41, 4.54, 36.74], [0.13, 4.54, 34.45], [2.41, 6.06, 34.46], [2.4, 3.02, 34.47], [0.13, 1.49, 34.46], [2.39, 1.53, 32.19], [0.12, 3.01, 32.17], [0.14, 6.04, 32.22], [2.41, 4.54, 32.2], [0.21, 4.53, 29.87], [2.43, 6.02, 29.91], [2.43, 3.01, 29.91], [0.08, 1.51, 29.92], [2.41, 7.57, 41.31], [0.14, 9.12, 41.31], [0.14, 12.14, 41.13], [2.41, 10.63, 41.13], [0.13, 10.62, 38.99], [2.41, 12.15, 38.99], [2.41, 9.09, 39.03], [0.13, 7.59, 39.03], [2.41, 7.58, 36.74], [0.13, 9.11, 36.74], [0.14, 12.15, 36.74], [2.41, 10.63, 36.74], [0.14, 10.63, 34.45], [2.41, 12.14, 34.43], [2.42, 9.11, 34.48], [0.14, 7.58, 34.47], [2.43, 7.57, 32.21], [0.15, 9.1, 32.2], [0.13, 12.14, 32.19], [2.43, 10.63, 32.2], [0.2, 10.65, 29.83], [2.39, 0.04, 29.96], [2.47, 9.1, 29.96], [0.12, 7.62, 30.09]], "largest_force_eV_per_A": 0.047}, "notes_on_the_results": {"warnings": ["Ag₂SiO₃'s bare levels, and so the dipole, are those of its partly filled plane, and may be far from a real surface's. So may the line-up, where the crystals hardly bond.", "The Fermi level has reached r²SCAN's own conduction band, whose carriers hold it back, so the barriers are less sure. The edges are read just behind the relaxed atoms.", "The joined cell has rearranged, moving an atom of O in Ag₂SiO₃ by 1.7 Å, and another search could end elsewhere."]}, "run_times": ["structure search with the learned potential PET-MAD and D3 (144 atoms): 381 s on 16 vCPUs (AMD EPYC).", "r²SCAN+rVV10 potentials and edges of a bulk crystal in our DFT code (24 atoms): 16 s on 16 vCPUs (AMD EPYC).", "HSE06 band edges of a bulk crystal in our DFT code (24 atoms): 9 s on 60 vCPUs (AMD EPYC).", "r²SCAN+rVV10 relaxation of a slab in our DFT code, 7 runs (48 to 144 atoms): 93 to 1,714 s each on 16 vCPUs (AMD EPYC, Intel Xeon).", "r²SCAN+rVV10 single point of a slab in our DFT code, 3 runs (144 atoms): 428 to 664 s each on 60 vCPUs (Intel Xeon).", "r²SCAN+rVV10 single point of a slab in our DFT code, 4 runs (48 to 96 atoms): 176 to 297 s each on 16 vCPUs (AMD EPYC, Intel Xeon)."]}